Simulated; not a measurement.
{"series": "Adsorption of compounds of Ti on α-cristobalite SiO₂(101) with 2.4 OSiMe₃ and 2.4 OH per nm²", "what_changes": "the ligands", "about": "These values are gathered from the members' own records, and the series may have further members that aren't given here. A pair of members is compared in the methods that have both. The methods disagree on it if two put it in opposite orders, each by more than any stated margin, and it's otherwise too close to tell if one is within that margin. Signs are counted likewise. A percentage is null where the mean size is within the margin. Agreement between methods doesn't show that they're right.", "quantities": [{"quantity": "adsorption energy, in eV", "methods_and_checks": ["Plane-wave PAW DFT, with one adsorbate in a periodic slab's cell. A learned potential proposed the poses, r²SCAN+rVV10 relaxed the best, and the other functionals took its lowest structure, which they relaxed again on metals and left as it was elsewhere, so another form may be lower in them. Each value is for the lowest structure found in which the adsorbate stays whole, counted from the clean slab and the free adsorbate, and is negative for binding. A member that reacted in every start, or in effect in its lowest structure, is missing. Reactions weren't searched for and no barrier was calculated, so a member with no remark on a lower product may be only metastable too. Members can also differ in their cell, as each one's coverage shows, and unlike surfaces in their slab's thickness and in how fully they're ended."], "members": [{"member": "TiF4", "note": "0.6 per nm²; Ti bonded to the surface's O at 2.25 Å, hydrogen-bonded, reaching below the outermost atoms; its class is unchecked against measurements; its own record has a doubt", "r²SCAN+rVV10": -0.86, "rev-vdW-DF2": -0.57, "RPBE-D3": -0.51, "HSE06-D3": -0.8, "ωB97M-V": -0.81}, {"member": "TiBr4", "note": "0.6 per nm²; Ti bonded to the surface's O at 2.27 Å, hydrogen-bonded, reaching below the outermost atoms; its class is unchecked against measurements; its own record has a doubt", "r²SCAN+rVV10": -0.56, "rev-vdW-DF2": -0.33, "RPBE-D3": -0.33, "HSE06-D3": -0.78, "ωB97M-V": -0.73}, {"member": "TiI4", "note": "0.6 per nm²; no bond to the surface, reaching below the outermost atoms; its class is unchecked against measurements; its own record has a doubt", "r²SCAN+rVV10": -0.54, "rev-vdW-DF2": -0.46, "RPBE-D3": -0.56, "HSE06-D3": -0.82, "ωB97M-V": -0.67}, {"member": "Ti(OMe)4", "note": "0.6 per nm²; hydrogen-bonded, reaching below the outermost atoms; counted from the monomer, though its vapour can be largely dimers; its class is unchecked against measurements", "r²SCAN+rVV10": -0.95, "rev-vdW-DF2": -0.79, "RPBE-D3": -0.87, "HSE06-D3": -0.95, "ωB97M-V": -1.01}], "agreement": {"margin": 0.05, "all methods": {"on_each_member's_sign": {"agree": 4, "disagree": 0}, "on_each_pair's_order": {"agree": 3, "disagree": 1, "too_close_to_tell": 2}}, "rev-vdW-DF2 against r²SCAN+rVV10": {"on_each_member's_sign": {"agree": 4, "disagree": 0}, "on_each_pair's_order": {"agree": 5, "disagree": 0, "too_close_to_tell": 1}, "mean_difference": 0.19, "mean_absolute_difference_as_percent_of_the_mean_size": 26.1, "mean_absolute_difference_in_changes_between_members_as_percent_of_their_mean_size": 45.8}, "RPBE-D3 against r²SCAN+rVV10": {"on_each_member's_sign": {"agree": 4, "disagree": 0}, "on_each_pair's_order": {"agree": 4, "disagree": 0, "too_close_to_tell": 2}, "mean_difference": 0.16, "mean_absolute_difference_as_percent_of_the_mean_size": 23.4, "mean_absolute_difference_in_changes_between_members_as_percent_of_their_mean_size": 82.4}, "HSE06-D3 against r²SCAN+rVV10": {"on_each_member's_sign": {"agree": 4, "disagree": 0}, "on_each_pair's_order": {"agree": 3, "disagree": 0, "too_close_to_tell": 3}, "mean_difference": -0.11, "mean_absolute_difference_as_percent_of_the_mean_size": 19.2, "mean_absolute_difference_in_changes_between_members_as_percent_of_their_mean_size": 81.0}, "ωB97M-V against r²SCAN+rVV10": {"on_each_member's_sign": {"agree": 4, "disagree": 0}, "on_each_pair's_order": {"agree": 5, "disagree": 0, "too_close_to_tell": 1}, "mean_difference": -0.0775, "mean_absolute_difference_as_percent_of_the_mean_size": 14.1, "mean_absolute_difference_in_changes_between_members_as_percent_of_their_mean_size": 47.7}}}]}